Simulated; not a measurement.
{"subject": "Segregation of Zn to the Σ3 (112)[1-10] symmetric tilt boundary of Mo (bcc)", "series": ["Guests at the Σ3 (112)[1-10] symmetric tilt boundary of Mo (bcc), in which the guest changes", "Zn at the grain boundaries of Mo (bcc), in which the boundary changes", "Zn at the Σ3 (112)[1-10] symmetric tilt boundary of bcc metals, in which the host changes"], "method": "Plane-wave PAW r²SCAN, at a cutoff of 450 eV, with no spin–orbit coupling, zero-point energy or entropy. The periodic cell has 120 sites and one guest for every 0.73 nm² of the boundary, 8.9 Å from its images. Its size is fixed, and its second boundary, whose atoms are held, is 12.9 Å away. The learned potential PET-MAD proposed forms at the boundary from 18 starts. r²SCAN relaxed 3 of those forms, mostly the likeliest to be lowest. The perfect crystal, in a cell of 128 sites, was searched likewise. The starts had the guest both on sites and in holes, and an atom that it replaces goes to the perfect crystal. A guest beside a vacancy wasn't tried, and a large one may lie lower there. Relaxations ran to 0.015 eV/Å, looser than the program's default, on 6 k-points with a Gaussian smearing of 0.25 eV. Each energy is a single point on 30 k-points, at a smearing of 0.15 eV, with a search for lower electronic states, extrapolated to no smearing. In those the program solves a few k-points and interpolates to the rest, which isn't its default, and the search's trials take a coarser mesh. The other cells' meshes are about as dense. The other methods are such single points on r²SCAN's lowest structures, scaled to their own volume of Mo: PBEsol (300 eV, lengths × 0.9932) and RPBE (300 eV, lengths × 1.008). Neighbours are an element's atoms up to 1.25 times as far as its nearest. A segregation energy is a form's energy less that of the guest's lowest form in the perfect crystal, so a negative one means that the boundary binds it. Whether the guest would dissolve or precipitate isn't tested.", "known_errors": "In our tests on 14 cases in metals, twice the area moved the lowest segregation energy by 0.04 eV on average (6% of the mean size, and at most 0.20 eV), and the change in the work of separation by 0.05 eV on average (5% of the mean size, and at most 0.39 eV). Harder searches on other potentials found a form over 0.05 eV lower, in the bulk or at the boundary, in none of 40 random cases, and on the faces in 1 of 40.", "lab_check": "This sort missed its lab check, of segregation energies in metals. Differences between guests' enthalpies in one metal were off by 0.43 eV, or 139% of their measured size. The median of three of our higher-energy boundaries stood for a polycrystal. Ours is the lowest site's energy at 0 K, while a measurement is made hot, and averages over many sites.", "clean_boundary": {"method": "r²SCAN", "crystal": "bcc", "sigma": 3, "disorientation_deg": 60.0, "energy_J_m2": 0.627, "excess_volume_A": 0.07, "work_of_separation_J_m2": 5.64, "roomiest_hole_radius_A": 1.95, "roomiest_hole_radius_in_the_bulk_A": 1.76, "repeat_in_coincidence_cells": 1, "found_by": "A search of 3,682 trials on interatomic potentials, ranked by the learned PET-MAD, varied the grains' slide, the boundary's number of atoms and its repeat, at the crystal's composition. r²SCAN relaxed the lowest candidates, and this is the lowest of those that ended soundly, or the simplest that ties with it."}, "in_the_perfect_crystal": [{"form": "in place of Mo", "r²SCAN": {"site_without_the_guest": {"neighbours": "14 Mo at a mean 2.91 Å", "Voronoi_volume_A3": 15.6}, "guest_to_neighbours_A": {"Mo": [2.76, 2.76, 2.76, 2.76, 2.76, 2.76, 2.76, 2.76, 3.11, 3.11, 3.11, 3.11, 3.11, 3.11]}, "guest_Voronoi_volume_A3": 15.9, "largest_move_of_the_host_A": 0.04, "guest_Bader_charge_e": -0.15}}], "at_the_boundary": [{"form": "in place of Mo, 1.4 Å from the plane", "such_places_per_nm2": 16.45, "r²SCAN": {"site_without_the_guest": {"neighbours": "13 Mo at a mean 2.89 Å", "Voronoi_volume_A3": 15.9}, "guest_to_neighbours_A": {"Mo": [2.69, 2.71, 2.72, 2.72, 2.75, 2.76, 2.81, 2.82, 3.03, 3.1, 3.1, 3.12, 3.13]}, "guest_Voronoi_volume_A3": 15.9, "largest_move_of_the_host_A": 0.07, "guest_Bader_charge_e": -0.2, "segregation_energy_eV": -0.2}}, {"form": "in place of Mo, on the plane (the roomiest site)", "such_places_per_nm2": 8.22, "r²SCAN": {"site_without_the_guest": {"neighbours": "14 Mo at a mean 2.94 Å", "Voronoi_volume_A3": 16.2}, "guest_to_neighbours_A": {"Mo": [2.74, 2.75, 2.76, 2.8, 2.8, 2.8, 2.8, 2.8, 3.09, 3.09, 3.09, 3.09, 3.2, 3.21]}, "guest_Voronoi_volume_A3": 16.3, "largest_move_of_the_host_A": 0.09, "guest_Bader_charge_e": -0.16, "segregation_energy_eV": 0.0}}, {"form": "in place of Mo, 2.6 Å from the plane (the tightest site)", "such_places_per_nm2": 16.45, "r²SCAN": {"site_without_the_guest": {"neighbours": "14 Mo at a mean 2.91 Å", "Voronoi_volume_A3": 15.6}, "guest_to_neighbours_A": {"Mo": [2.75, 2.75, 2.75, 2.76, 2.77, 2.77, 2.77, 2.77, 3.08, 3.08, 3.1, 3.1, 3.11, 3.15]}, "guest_Voronoi_volume_A3": 15.9, "largest_move_of_the_host_A": 0.07, "guest_Bader_charge_e": -0.15, "segregation_energy_eV": 0.08}}], "lowest_form": {"segregation_energy_eV": {"r²SCAN": -0.2, "PBEsol": -0.16, "RPBE": -0.16}, "agreement": "The methods agree on the sign. In r²SCAN, PBEsol and RPBE the boundary binds the guest. They span 0.04 eV, or 20% of the largest."}, "cohesion": {"method": "The cell is parted at the weakest cut that was found for the clean boundary (others may be as weak) by 13 Å of vacuum, with a dipole correction, and relaxed. The change in the work of separation is the guest's energy on the faces less that in its lowest form at the boundary (Rice and Wang's measure), so a positive one strengthens it and a negative one embrittles it. This is ideal brittle parting, with no plasticity, and it matters only as far as the guest gathers there. r²SCAN relaxed 2 of the potential's forms on the faces.", "lab_check": "This sort passed its lab check, of the sign of a guest's effect on cohesion in metals. Most of those measurements are loose, and the size of the change is unchecked.", "with_the_guest_in_its_lowest_form_on_or_just_under_either_face": {"form": "in place of Mo, in the outermost plane of a face", "r²SCAN": {"site_without_the_guest": {"neighbours": "8 Mo at a mean 2.80 Å"}, "guest_to_neighbours_A": {"Mo": [2.65, 2.73, 2.73, 2.79, 2.82, 3.02, 3.02, 3.07]}, "largest_move_of_the_host_A": 0.1, "guest_Bader_charge_e": -0.27, "change_in_work_function_eV": 0.07, "segregation_energy_eV": -1.2}, "change_in_work_of_separation_eV_per_guest": {"r²SCAN": -1.0, "PBEsol": -1.04, "RPBE": -1.02}, "at_this_coverage": {"r²SCAN": {"J_m2": -0.22, "percent_of_the_clean_work": -3.9}}, "agreement": "The methods agree on the sign. In r²SCAN, PBEsol and RPBE it lowers the work of separation of the boundary. They span 0.04 eV, or 4% of the largest."}, "with_the_guest_left_where_that_cut_finds_it": "the same form"}, "structure": {"about": "The lowest form at the boundary, relaxed in r²SCAN, in Å, from the guest outwards. The boundary is normal to z.", "cell": [[8.912, 0.0, 0.0], [4.456, 8.186, 0.0], [0.0, 0.0, 25.87]], "atoms": "Zn 0.00 0.00 0.00; Mo 0.00 -0.08 2.69; Mo 0.00 -0.94 -2.54; Mo -2.25 0.89 -1.23; Mo 2.25 0.89 -1.23; Mo 0.00 2.75 0.03; Mo 0.00 -2.76 0.04; Mo 2.23 -0.99 1.40; Mo -2.23 -0.99 1.40; Mo 0.00 1.77 -2.46; Mo 2.19 -1.83 -1.20; Mo -2.19 -1.83 -1.20; Mo 2.21 1.75 1.36; Mo -2.21 1.74 1.36; Mo 0.00 2.67 2.74; Mo 0.00 -2.81 2.75; Mo -2.23 -0.02 -3.79; Mo 2.24 -0.02 -3.79; Mo -2.23 3.61 -1.22; Mo 2.23 3.61 -1.22; Mo 0.00 -3.66 -2.51; Mo -4.46 -0.02 0.01; Mo 2.23 -3.70 1.40; Mo -2.23 -3.70 1.40; Mo -2.22 0.83 3.99; Mo 2.22 0.84 3.99; Mo 2.23 -1.89 3.99; Mo -2.23 -1.89 3.99; Mo -2.22 2.71 -3.79; Mo 2.22 2.71 -3.79; Mo 0.00 0.88 -5.09; Mo -2.23 -2.75 -3.79; Mo 2.24 -2.75 -3.79; Mo -4.45 -0.93 -2.51; Mo -4.46 -0.08 2.72; Mo 4.45 2.73 0.04; Mo -4.46 -2.73 0.04; Mo 0.00 -0.97 5.26; Mo 0.00 -1.85 -5.08; Mo 4.46 1.81 -2.51; Mo 0.00 1.75 5.26; Mo -2.23 3.56 4.00; Mo 2.23 3.56 4.00; Mo 4.45 2.64 2.73; Mo -4.46 -2.80 2.74; Mo 0.00 3.60 -5.06; Mo -4.45 -3.64 -2.50; Mo 0.00 -3.70 5.28; Mo -2.22 -0.95 -6.37; Mo 4.46 0.88 -5.07; Mo 2.23 -0.95 -6.37; Mo -2.23 -0.06 6.56; Mo 2.23 -0.06 6.55; Mo -4.45 -0.97 5.27; Mo -2.22 1.78 -6.37; Mo 2.23 1.78 -6.37; Mo -4.45 -1.85 -5.08; Mo 4.46 1.75 5.27; Mo -2.22 2.67 6.56; Mo 2.23 2.67 6.56; Mo -2.22 -2.79 6.56; Mo 2.23 -2.79 6.56; Mo 0.01 -0.05 -7.65; Mo 4.46 3.61 -5.08; Mo -2.22 -3.67 -6.37; Mo 2.23 -3.67 -6.37; Mo -4.45 -3.70 5.28; Mo 0.00 0.84 7.85; Mo 0.00 -1.88 7.85; Mo 0.01 2.69 -7.65; Mo 0.01 -2.78 -7.65; Mo 0.00 3.57 7.84; Mo -4.45 -0.05 -7.65; Mo 4.46 0.85 7.85; Mo -4.45 -1.88 7.85; Mo -2.22 0.88 -8.94; Mo 4.46 2.68 -7.65; Mo 2.24 0.88 -8.94; Mo -4.45 -2.78 -7.65; Mo -2.22 -1.85 -8.94; Mo 2.24 -1.85 -8.94; Mo -2.22 -0.97 9.14; Mo 2.23 -0.97 9.14; Mo -2.22 1.76 9.14; Mo 2.23 1.76 9.14; Mo 4.46 3.57 7.85; Mo -2.22 3.60 -8.94; Mo 2.24 3.60 -8.94; Mo -2.22 -3.70 9.14; Mo 2.23 -3.70 9.14; Mo 0.01 -0.96 -10.20; Mo 0.01 1.77 -10.20; Mo 0.01 -0.06 10.42; Mo 0.01 2.67 10.42; Mo 0.01 -2.79 10.42; Mo 0.01 -3.69 -10.20; Mo -4.45 -0.96 -10.20; Mo 4.47 1.77 -10.20; Mo -4.45 -0.06 10.42; Mo 4.46 2.67 10.42; Mo -4.45 -2.79 10.42; Mo -4.45 -3.69 -10.20; Mo -2.22 -0.03 -11.55; Mo 2.24 -0.03 -11.55; Mo -2.22 0.86 11.70; Mo 2.24 0.87 11.70; Mo -2.22 -1.86 11.71; Mo 2.24 -1.86 11.71; Mo -2.22 2.69 -11.55; Mo 2.24 2.69 -11.55; Mo -2.22 -2.76 -11.55; Mo 2.24 -2.76 -11.55; Mo -2.22 3.59 11.71; Mo 2.24 3.59 11.71; Mo 0.01 -0.96 -12.91; Mo 0.01 1.77 -12.91; Mo 0.01 -3.69 -12.91; Mo -4.45 -0.96 -12.91; Mo 4.47 1.77 -12.91; Mo -4.45 -3.69 -12.91"}, "run_times": ["relaxations with the learned potential PET-MAD, which propose the guest's sites, 3 runs (120 to 128 atoms): 49 to 169 s each on 16 vCPUs (AMD EPYC, Intel Xeon).", "r²SCAN relaxation, 9 runs (120 to 129 atoms): 177 to 478 s each on 8 vCPUs (AMD EPYC).", "r²SCAN single point, with a search for lower electronic states, in the DFT code, 2 runs (120 to 128 atoms): 340 to 486 s each on 16 vCPUs (AMD EPYC).", "r²SCAN single point, with a search for lower electronic states, in the DFT code, 6 runs (120 to 128 atoms): 38 to 76 s each on one H200.", "PBEsol stresses of the perfect crystal, for its lattice, in the DFT code (1 atoms): 5 s on 16 vCPUs (AMD EPYC).", "PBEsol single point, with a search for lower electronic states, in the DFT code, 3 runs (120 to 128 atoms): 22 to 33 s each on one H200.", "PBEsol single point, with a search for lower electronic states, in the DFT code, 2 runs (120 to 128 atoms): 144 to 208 s each on 16 vCPUs (AMD EPYC).", "RPBE stresses of the perfect crystal, for its lattice, in the DFT code (1 atoms): 4 s on 16 vCPUs (AMD EPYC).", "RPBE single point, with a search for lower electronic states, in the DFT code, 4 runs (120 to 128 atoms): 20 to 37 s each on one H200.", "RPBE single point, with a search for lower electronic states, in the DFT code, 2 runs (120 to 128 atoms): 100 to 302 s each on 16 vCPUs (AMD EPYC).", "r²SCAN single point, with a search for lower electronic states, in the DFT code (120 atoms): 44 s on one H100.", "PBEsol single point, with a search for lower electronic states, in the DFT code (120 atoms): 21 s on one H100.", "r²SCAN relaxation, in which at least one calculation stopped for want of memory, 4 runs: 344 to 715 s each on 8 vCPUs (AMD EPYC, Intel Xeon).", "r²SCAN relaxation (120 atoms): 177 s on 16 vCPUs (AMD EPYC).", "r²SCAN relaxation, 3 runs (120 to 121 atoms): 14 to 17 s each on one H200."]}